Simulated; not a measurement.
{"property": "nucleation of a metal on a surface: a small cluster, flat against heaped", "metal": "Mg", "atoms": 4, "substrate": "bare θ-TaN(0001), ending in Ta", "series": ["Mg clusters on bare θ-TaN(0001), ending in Ta, by the number of atoms", "Clusters of 4 atoms on bare θ-TaN(0001), ending in Ta, by the metal", "Clusters of 4 Mg atoms, by the substrate"], "slab": "The slab was cut from the bulk crystal, with 7 atomic layers, and Ta outermost on both sides. The lowest 3 are held at the bulk's places. Its cell has 84 atoms. θ-TaN has the structure of WC, and isn't the usual hexagonal phase, ε. Barrier films are mostly cubic or amorphous.", "method": "Plane-wave PAW DFT, with a dipole correction, a 3×3 k-mesh and 0.15 eV of Gaussian smearing, from which the energies are extrapolated to none. PBEsol (cutoff 510 eV) chose the structures. r²SCAN+rVV10 (510 eV) and RPBE (510 eV) relaxed those again wherever they give a value, with no wider search. All are on r²SCAN+rVV10's lattice. In the DFT code each final energy had a search for lower electronic states with collinear spins, which doesn't try every magnetic order. There is no spin–orbit, zero-point or thermal term, and no vibrations were calculated. The free atom is in each method's lowest state, which needn't be the real atom's.", "search": "The learned potentials PET-MAD-S v1.6.0 and PET-OMat-S v1.0.0 (with D3) and a third one relaxed 450 random, grown and altered starts, and any that split or came within 4.3 Å of its periodic image was dropped. PBEsol at 450 eV on a 2×2 k-mesh shifted off Γ began to relax 15 of their low structures, and went on with 9, of which 5 had the full settings. A potential also chose some of the relaxations' steps, but every structure here ends on DFT's own forces (at most 0.06 eV/Å, or 0.08 in the other relaxed methods).", "definitions": "A cluster is heaped if an atom sits on top of others, or stands over 1.2 Å above one and clearly further from the slab, so an upright one counts. Any other is called flat, and can be tilted, puckered or even three-dimensional. Either may be a saddle. One under which a bond of the slab has parted counts apart, as reacted. Reactions, alloying and defects weren't searched for. But for their difference, the energies are of the lower of flat and heaped, and a positive binding is a gain.", "known_errors": "This method missed our own marks against measurements. In r²SCAN+rVV10, dimers' binding on metals had a median error of 47% (0.09 eV; always guessing the measured median gives 34%), too strong in 6 of 14, with the right sign in 10 of 11 changes over 0.1 eV. Lone atoms' binding, nearly all on metals, had a median error of 26% (0.53 eV; always guessing the measured median gives 15%), too strong in 21 of 26, with the right sign in 48 of 62 changes over 0.1 eV. Whether the flat cluster of six is the lower gave the observed wetting in 50 of 59 pairs, and wrongly said 'wets' in 9 and 'does not wet' in 0, while guessing that metals alone are wetted gets 50. No nitride, silica or passivated face was among these. A search of twice the effort from another seed, on 25 random pairs of this sort, ended over 0.1 eV lower for 8 of 129 structures and as much higher for 1 (by at most 1.2 eV, or 11% of that one's binding against free atoms). It found 6 forms that the first hadn't, and missed 3. With a denser mesh (and a metal one layer thicker) or a wider sheet, the binding per atom of 12 clusters of four against free atoms moved by at most 0.09 eV (2%). Heaped less flat moved by at most 0.11 eV (10% of its mean size), but for one case whose new search missed the lowest heap, by 2.0 eV.", "doubts": ["Some of these results are doubtful; see the notes after them."], "energies_eV": {"heaped less flat, for the whole cluster (positive if flat is lower)": {"PBEsol": 1.6, "r²SCAN+rVV10": 1.65, "RPBE": 1.3}, "binding per atom, against lone adatoms": {"PBEsol": -0.08, "r²SCAN+rVV10": -0.15, "RPBE": -0.08}, "binding of the last atom, against a lone adatom": {"PBEsol": -0.11, "r²SCAN+rVV10": -0.19, "RPBE": -0.15}, "energy per atom over the bulk metal": {"PBEsol": -0.61, "r²SCAN+rVV10": -0.67, "RPBE": -0.52}, "binding per atom, against free atoms": {"PBEsol": 2.33, "r²SCAN+rVV10": 2.49, "RPBE": 1.85}, "binding against two clusters, of 2 and 2 atoms": {"PBEsol": -0.05, "r²SCAN+rVV10": -0.13, "RPBE": -0.08}}, "agreement_on_the_sign": {"heaped less flat, for the whole cluster (positive if flat is lower)": "all 3 methods agree", "binding per atom, against lone adatoms": "all 3 methods agree"}, "changes_of_form": ["Of the heaped structures that PBEsol followed, 4 became flat. So the one that is given may be barely stable, or a saddle."], "structures_in_PBEsol": {"surface_cell_ang": [[10.15, 0.0], [-5.07, 8.79]], "flat": {"shape": "planar", "raised_atoms": 0, "distances_between_neighbours_ang": [3.08, 3.12, 3.14, 3.15], "each_atom's_nearest_in_the_slab_ang": ["Ta 2.92, Ta 2.97, Ta 3.01", "Ta 2.93, Ta 2.95, Ta 2.97", "Ta 2.92, Ta 3.00, Ta 3.02", "Ta 2.83, Ta 2.93, Ta 3.04"], "heights_over_the_clean_slab's_highest_atom_but_H_ang": [2.43, 2.41, 2.46, 2.38], "largest_move_of_a_slab_atom_but_H_ang": 0.05, "bader_charge_e": 3.36, "atoms'_Hirshfeld_moments_muB": [0.0, 0.0, 0.0, 0.0], "moment_of_the_cell_muB": 0.0, "work_function_eV": 3.42, "binding_within_the_cluster_lifted_off_and_frozen_eV": 0.97, "binding_of_that_frozen_cluster_to_the_slab_eV": 8.35, "distance_to_its_periodic_image_ang": 4.5, "atoms_from_its_middle_ang": ["Mg 1.66 0.86 0.01", "Mg 1.74 -2.26 -0.01", "Mg -1.00 -0.71 0.04", "Mg -2.40 2.11 -0.04"], "nearest_slab_atoms_ang": ["Ta -1.71 0.72 -2.41", "Ta 0.77 2.18 -2.44", "Ta 3.37 -2.20 -2.44", "Ta -1.73 3.68 -2.42", "Ta 0.81 -0.77 -2.38", "Ta 0.78 -3.69 -2.42", "Ta 3.35 0.69 -2.42", "Ta -1.72 -2.25 -2.43", "Ta -4.28 2.17 -2.42"]}, "heaped": {"shape": "three-dimensional", "raised_atoms": 1, "distances_between_neighbours_ang": [3.0, 3.04, 3.05, 3.41, 3.52, 3.55], "each_atom's_nearest_in_the_slab_ang": ["Ta 2.90, Ta 2.90, Ta 3.11", "Ta 4.65", "Ta 2.90, Ta 2.91, Ta 3.08", "Ta 2.89, Ta 2.89, Ta 3.19"], "heights_over_the_clean_slab's_highest_atom_but_H_ang": [2.42, 4.68, 2.42, 2.43], "largest_move_of_a_slab_atom_but_H_ang": 0.05, "bader_charge_e": 2.44, "atoms'_Hirshfeld_moments_muB": [0.1, 0.2, 0.1, 0.1], "moment_of_the_cell_muB": 0.8, "work_function_eV": 3.34, "binding_within_the_cluster_lifted_off_and_frozen_eV": 1.59, "binding_of_that_frozen_cluster_to_the_slab_eV": 6.12, "distance_to_its_periodic_image_ang": 7.3, "atoms_from_its_middle_ang": ["Mg 1.06 -1.70 -0.57", "Mg -0.07 -0.02 1.69", "Mg 1.04 1.70 -0.57", "Mg -2.04 0.02 -0.56"], "nearest_slab_atoms_ang": ["Ta -2.45 1.51 -3.00", "Ta -2.45 -1.48 -3.00", "Ta 0.04 -2.92 -2.99", "Ta 2.63 -1.43 -2.99", "Ta 0.05 2.95 -2.99", "Ta 2.63 1.46 -2.99", "Ta 0.07 0.01 -2.95"]}}, "lone_adatom": {"binding_against_the_free_atom_eV": {"PBEsol": 2.41, "r²SCAN+rVV10": 2.64, "RPBE": 1.93}, "in_PBEsol": {"each_atom's_nearest_in_the_slab_ang": ["Ta 2.86, Ta 2.88, Ta 2.88"], "heights_over_the_clean_slab's_highest_atom_but_H_ang": [2.29], "largest_move_of_a_slab_atom_but_H_ang": 0.03, "bader_charge_e": 1.02, "atoms'_Hirshfeld_moments_muB": [0.0], "moment_of_the_cell_muB": 0.0, "work_function_eV": 4.03}}, "free_atom's_unpaired_electrons": {"PBEsol": 0.0, "r²SCAN+rVV10": 0.0, "RPBE": 0.0}, "bulk_metal_cohesive_energy_eV": {"PBEsol": 1.72, "r²SCAN+rVV10": 1.82, "RPBE": 1.33}, "clean_slab_in_PBEsol": {"work_function_eV": 5.13}, "other_runs": "Those of the lone adatom, the clean slab and the other references are in this pair's record of two atoms, and each smaller cluster's in its own.", "notes_on_the_results": {"doubts": ["The program questioned the state or energy of the clean slab in r²SCAN+rVV10 (lower_energy_magnetic_state, unconfirmed_state).", "The clean slab is magnetic in r²SCAN+rVV10, which may be an artefact, and the energies there include whatever of that magnetism the metal quenches."]}, "run_times": ["relaxations with a learned potential, and not DFT, 5 runs (88 atoms): 1 to 19 s each on one shared H100.", "search for a cluster's structures on the learned potential PET-MAD-S v1.6.0 (88 atoms): 644 s on 8 vCPUs (Intel Xeon).", "search for a cluster's structures on the learned potential PET-OMat-S v1.0.0 (88 atoms): 380 s on 8 vCPUs (AMD EPYC).", "PBEsol points of a first look at a cluster, in the DFT code, 3 runs (88 atoms): 120 to 294 s each on 8 vCPUs (AMD EPYC, AMD EPYC 9755, Intel Xeon).", "PBEsol points of a first look at a cluster (first steps chosen on PET-MAD-S v1.6.0, corrected to them), in the DFT code, 5 runs (88 atoms): 86 to 192 s each on 8 vCPUs (AMD EPYC, AMD EPYC 9755).", "PBEsol points of a first look at a cluster (first steps chosen on PET-OMat-S v1.0.0, corrected to them), in the DFT code, 7 runs (88 atoms): 78 to 136 s each on 8 vCPUs (AMD EPYC, AMD EPYC 9755).", "PBEsol points that relax a cluster (first steps chosen on PET-MAD-S v1.6.0, corrected to them), in the DFT code, 2 runs (88 atoms): 162 to 560 s each on 8 vCPUs (AMD EPYC, Intel Xeon).", "PBEsol points that relax a cluster (first steps chosen on PET-OMat-S v1.0.0, corrected to them), in the DFT code, 2 runs (88 atoms): 69 to 393 s each on 8 vCPUs (AMD EPYC).", "PBEsol points that relax a cluster, with the search for lower states (first steps chosen on PET-MAD-S v1.6.0, corrected to them), in the DFT code, 3 runs (88 atoms): 634 to 1,047 s each on 16 vCPUs (AMD EPYC, Intel Xeon).", "PBEsol points that relax a cluster, with the search for lower states, in the DFT code (88 atoms): 1,217 s on 16 vCPUs (AMD EPYC).", "PBEsol points that relax a cluster, with the search for lower states (first steps chosen on PET-OMat-S v1.0.0, corrected to them), in the DFT code, 2 runs (88 atoms): 1,182 to 2,255 s each on 16 vCPUs (AMD EPYC, Intel Xeon).", "r²SCAN+rVV10 points that relax a cluster, with the search for lower states (first steps chosen on PET-MAD-S v1.6.0, corrected to them), in the DFT code (88 atoms): 5,468 s on 16 vCPUs (AMD EPYC).", "RPBE points that relax a cluster, with the search for lower states (first steps chosen on PET-MAD-S v1.6.0, corrected to them), in the DFT code (88 atoms): 778 s on 16 vCPUs (AMD EPYC).", "PBEsol single points of a cluster lifted off its slab, with the search for lower states, in the DFT code, 2 runs (4 atoms): 18 to 33 s each on 8 vCPUs (AMD EPYC 9755, Intel Xeon).", "r²SCAN+rVV10 points that relax a cluster, with the search for lower states (first steps chosen on PET-OMat-S v1.0.0, corrected to them), in the DFT code (88 atoms): 3,109 s on 16 vCPUs (AMD EPYC).", "RPBE points that relax a cluster, with the search for lower states (first steps chosen on PET-OMat-S v1.0.0, corrected to them), in the DFT code (88 atoms): 961 s on 16 vCPUs (AMD EPYC)."]}